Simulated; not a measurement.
{"formula": "La2Cu3Si3", "space_group": "Amm2", "property": "orbital make-up of the electronic states", "method": {"name": "r²SCAN, with Löwdin's projections of the states", "program": "our DFT code", "known_error": "In our tests on 61 crystals, our DFT code and VASP agreed within 0.05 eV on a centre and 1 point on a share nine times in ten, but another choice of orbitals often changes a share by 10 to 60% of itself, and typically moves a centre by 0.1 eV, or by 0.3 for an early metal's d and 0.7 for a metal's p."}, "notes": ["Our DFT code projects the states on free atoms' orbitals, made orthogonal by Löwdin's method, and our own script averages over energy, so counts and shares are approximate.", "A shell's centre is the mean energy of the middle 80% of its filled states, over all its element's atoms, and its marks are the means around their 10% and 90% points. Its count includes its share of the bonds, so a formally empty shell has one too.", "Energies are from the Fermi level, and states are counted down to −12 eV, or −17 for La 5d and Si 3p. A shell may have gaps between its marks, so its centre is a mean and needn't be a level. Weight in a distant band can pull a mark far out, and the centre too.", "Densities of states are of both spins, and are converged to about 5%, except beside narrow peaks and in dips. Those at the Fermi level are averaged over about 0.1 eV, so beside a steep edge they take in its tail.", "The rest of the states lies in shells that aren't named, such as most elements' outer s, or in no orbital, as between the atoms. Most metals' empty p shells aren't projected on, so their neighbours' counts and shares take in part of that weight.", "The d shell of La is wide enough to take in part of the neighbours' states, so its weight in the filled states and at the Fermi level can be too high.", "The f shell of La is empty in the free atom, so its count is mixed in from other states, and its weight in the filled states and at the Fermi level depends much on the projection."], "values": {"filled_shells": {"La 5d": {"electrons_per_atom": 2.3, "centre_eV": -2.61, "lower_mark_eV": -7.6, "upper_mark_eV": -0.5}, "La 4f": {"electrons_per_atom": 0.2, "centre_eV": -1.91, "lower_mark_eV": -5.1, "upper_mark_eV": -0.3}, "Cu 3d": {"electrons_per_atom": 9.7, "centre_eV": -3.47, "lower_mark_eV": -4.3, "upper_mark_eV": -2.4}, "Si 3p": {"electrons_per_atom": 3.2, "centre_eV": -2.82, "lower_mark_eV": -6.1, "upper_mark_eV": -0.7}}, "states_at_the_fermi_level_per_eV_per_atom": 0.35, "mean_states_per_eV_per_atom_in_ranges_from_the_fermi_level": {"−1.5 to 0 eV": 0.58, "−0.3 to 0 eV": 0.32, "0 to 0.3 eV": 0.42, "0 to 1.5 eV": 0.31}, "shares_at_the_fermi_level_percent": {"La 5d": 42, "Si 3p": 28, "Cu 3d": 10, "La 4f": 4, "the rest": 16}, "states_at_the_fermi_level_per_eV_per_atom_of_its_element": {"La 5d": 0.59, "La 4f": 0.06, "Cu 3d": 0.09, "Si 3p": 0.26}}, "structure": {"cell": {"a": 4.168, "b": 4.218, "c": 16.996}, "sites": [["La", "2a", 0, 0, 0], ["La", "2b", 0.5, 0, 0.2209], ["Cu", "2a", 0, 0, 0.3614], ["Cu", "2a", 0, 0, 0.644], ["Cu", "2b", 0.5, 0, 0.8606], ["Si", "2a", 0, 0, 0.7857], ["Si", "2b", 0.5, 0, 0.4347], ["Si", "2b", 0.5, 0, 0.5775]], "relaxed_in": "r²SCAN", "starting_structure": "a guess, made by putting other elements into another crystal's structure, and relaxing or resizing it with learned potentials"}, "ground_state": {"method": "r²SCAN", "program": "our DFT code", "energy_above_hull_meV_per_atom": 3, "magnetic_order": "none"}, "notes_on_the_results": {"notes": ["Within 1.5 eV of the Fermi level the density of states, per eV and atom and averaged over about 0.1 eV, is highest (0.93) at −1.45 eV. It stays above half of that from −1.83 to −0.53 eV, which reaches beyond those 1.5 eV. Within 1.5 eV of the Fermi level it is lowest (0.20) at +1.10 eV."]}, "run_times": {"this_property": ["Our DFT code, r²SCAN single point with density of states (8 atoms, 9×9×9 k-mesh, 16×16×16 k-mesh for the density of states): 67 s on 16 vCPUs (AMD EPYC)."]}}